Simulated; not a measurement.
{"formula": "Fr4CuSb2Cl12", "space_group": "C2/m", "property": "band gap", "method": {"name": "HSE06, without phonons or spin–orbit coupling", "program": "dft", "known_error": "We have no test on such magnets, and in our tests on 44 magnetic insulators of 3d metals HSE06 missed the measured gap by 0.7 eV on average."}, "notes": ["Whether the gap is direct is left open, since the calculated cell is nearly 2 copies of a smaller one, whose bands it folds together.", "HSE06 with spin–orbit coupling isn't set up here for magnets.", "Spin–orbit coupling, which is left out, may change this gap.", "The remaining notes are on the crystal's structure and ground state.", "Nearly all the compounds of Fr from which the hull is built are copies of like elements' compounds, so a missing competing phase is likelier than usual.", "Without a U, r²SCAN+rVV10 can turn an insulating oxide or halide with moments into a metal.", "r²SCAN+rVV10 can give a metal moments that are too large, or that the real one lacks, and can choose the wrong order."], "caution": "Some of these results are doubtful; see the notes after them.", "values": {"band_gap_eV": 1.01, "gap_type": null, "least_direct_gap_eV": null, "band_gap_with_spin_orbit_eV": null, "sizes_of_the_largest_moments_within_atomic_spheres_μB": {"Cu": 0.61}}, "structure": {"cell": {"a": 13.045, "b": 7.335, "c": 13.015, "beta": 111.83}, "sites": [["Fr", "4i", 0.1227, 0, 0.3735], ["Fr", "4i", 0.3741, 0, 0.1232], ["Cu", "2a", 0, 0, 0], ["Sb", "4i", 0.2535, 0, 0.7488], ["Cl", "4i", 0.1286, 0, 0.87], ["Cl", "4i", 0.37, 0, 0.6272], ["Cl", "8j", 0.1121, 0.2247, 0.113], ["Cl", "8j", 0.1333, 0.2395, 0.6309]], "relaxed_in": "r²SCAN+rVV10", "starting_structure": "a guess, made by putting other elements into another crystal's structure, with its cell estimated from like compounds, by learned potentials and a fit to DFT's volumes"}, "ground_state": {"method": "r²SCAN+rVV10", "program": "dft", "energy_above_hull_meV_per_atom": 0, "band_gap_eV": 0.0, "band_gap_with_spin_orbit_eV": 0.0, "magnetic_order": "ferromagnetic", "kind_of_order_is_decided_in_this_method": false}, "notes_on_the_results": {"notes": ["HSE06's run for the gap ends with other moments than the ground state's: the net moment per formula unit goes from 0.25 to 1.00 μB and the moment on one Cu goes from 0.15 to 0.61 μB.", "The structure was relaxed as a metal's, since r²SCAN+rVV10 leaves it no gap.", "The remaining notes are on the crystal's structure and ground state.", "The magnetic order is undecided, since no order with opposed spins was tried.", "The ground state's Fermi level lies about 0.5 eV below a gap of about 2.0 eV, with 1 hole between them for every 19 atoms."]}, "run_times": {"this_property": ["HSE06 single point with band energies, 4 runs (19 atoms, 9 k-points, spin-polarised): from 33 s (bands at 5 k-points) to 83 s (bands at 10 k-points) on 32 vCPUs (Intel Xeon), summing to 4.0 min."]}}